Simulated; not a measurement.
{"series": "Ordered monolayers: R–PO(OH)₂ → RPO₃H* + H*; bare anatase TiO₂(101); 5.17 molecules per nm²", "what_changes": "the tail", "about": "These values are gathered from the members' own records, and the series may have further members that aren't given here. A pair of members is compared in the methods that have both. The methods disagree on it if two put it in opposite orders, each by more than any stated margin, and it's otherwise too close to tell if one is within that margin. Signs are counted likewise. A percentage is null where the mean size is within the margin. Agreement between methods doesn't show that they're right.", "quantities": [{"quantity": "the energy of the equation, per molecule, in eV", "methods_and_checks": ["Plane-wave PAW DFT in VASP 6.6.1, at 0 K with no vibrations. rev-vdW-DF2 relaxed the structures, and r²SCAN+rVV10, optB88-vdW and BEEF-vdW are single points on those. These calculations missed our marks against measured monolayers, as their changes of work function are off by 69 to 87%, mostly too negative, and their energies are unchecked. A second, harder search of 55 random layers found a packing over 0.1 eV lower for 3 of them, by up to 0.3 eV (16%). It moved their changes of work function, which depend strongly on the packing, by about 0.14 eV (12%) on average, and by up to 1.6 eV."], "members": [{"member": "R = ethyl", "note": "Protons moved as it relaxed. In each cell the molecules have given 1 to the face, where by the equation they give 2. The values are of the relaxed structure.", "rev-vdW-DF2": -1.96, "r²SCAN+rVV10": -2.19, "optB88-vdW": -2.19, "BEEF-vdW": -1.34}, {"member": "R = butyl", "note": "Protons moved as it relaxed. In each cell the molecules have given 1 to the face, where by the equation they give 2. The values are of the relaxed structure.", "rev-vdW-DF2": -2.13, "r²SCAN+rVV10": -2.34, "optB88-vdW": -2.42, "BEEF-vdW": -1.48}, {"member": "R = benzyl", "note": "Protons moved as it relaxed. In each cell the molecules have given 1 to the face, where by the equation they give 2. The values are of the relaxed structure.", "rev-vdW-DF2": -1.94, "r²SCAN+rVV10": -2.21, "optB88-vdW": -2.27, "BEEF-vdW": -1.07}, {"member": "R = octyl", "note": "Protons moved as it relaxed. In each cell the molecules have given 1 to the face, where by the equation they give 2. The values are of the relaxed structure.", "rev-vdW-DF2": -2.46, "r²SCAN+rVV10": -2.68, "optB88-vdW": -2.89, "BEEF-vdW": -1.73}, {"member": "R = 11-aminoundecyl", "note": "Protons moved as it relaxed. In each cell the molecules have given 1 to the face, where by the equation they give 2. The values are of the relaxed structure.", "rev-vdW-DF2": -2.84, "r²SCAN+rVV10": -3.07, "optB88-vdW": -3.4, "BEEF-vdW": -1.99}, {"member": "R = 11-hydroxyundecyl", "note": "Protons moved as it relaxed. In each cell the molecules have given 1 to the face, where by the equation they give 2. The values are of the relaxed structure.", "rev-vdW-DF2": -2.86, "r²SCAN+rVV10": -3.08, "optB88-vdW": -3.41, "BEEF-vdW": -2.02}, {"member": "R = undec-10-enyl", "note": "Protons moved as it relaxed. In each cell the molecules have given 1 to the face, where by the equation they give 2. The values are of the relaxed structure.", "rev-vdW-DF2": -2.64, "r²SCAN+rVV10": -2.86, "optB88-vdW": -3.16, "BEEF-vdW": -1.89}, {"member": "R = undecyl", "note": "Protons moved as it relaxed. In each cell the molecules have given 1 to the face, where by the equation they give 2. The values are of the relaxed structure.", "rev-vdW-DF2": -2.73, "r²SCAN+rVV10": -2.94, "optB88-vdW": -3.26, "BEEF-vdW": -1.93}, {"member": "R = biphenyl-4-yl", "note": "Not every molecule has a bond to the face, going by distances. Protons moved as it relaxed. In each cell the molecules have given 1 to the face, where by the equation they give 2. The values are of the relaxed structure.", "rev-vdW-DF2": -1.92, "r²SCAN+rVV10": -2.16, "optB88-vdW": -2.35, "BEEF-vdW": -0.98}, {"member": "R = dodecyl", "note": "Protons moved as it relaxed. In each cell the molecules have given 1 to the face, where by the equation they give 2. The values are of the relaxed structure.", "rev-vdW-DF2": -2.81, "r²SCAN+rVV10": -3.03, "optB88-vdW": -3.38, "BEEF-vdW": -1.99}, {"member": "R = octadecyl", "note": "Protons moved as it relaxed. In each cell the molecules have given 1 to the face, where by the equation they give 2. The values are of the relaxed structure.", "rev-vdW-DF2": -3.35, "r²SCAN+rVV10": -3.57, "optB88-vdW": -4.13, "BEEF-vdW": -2.36}], "agreement": {"margin": 0.1, "all methods": {"on_each_member's_sign": {"agree": 11, "disagree": 0}, "on_each_pair's_order": {"agree": 42, "disagree": 1, "too_close_to_tell": 12}}, "r²SCAN+rVV10 against rev-vdW-DF2": {"on_each_member's_sign": {"agree": 11, "disagree": 0}, "on_each_pair's_order": {"agree": 47, "disagree": 0, "too_close_to_tell": 8}, "mean_difference": -0.226, "mean_absolute_difference_as_percent_of_the_mean_size": 9.0, "mean_absolute_difference_in_changes_between_members_as_percent_of_their_mean_size": 3.1}, "optB88-vdW against rev-vdW-DF2": {"on_each_member's_sign": {"agree": 11, "disagree": 0}, "on_each_pair's_order": {"agree": 46, "disagree": 0, "too_close_to_tell": 9}, "mean_difference": -0.475, "mean_absolute_difference_as_percent_of_the_mean_size": 18.9, "mean_absolute_difference_in_changes_between_members_as_percent_of_their_mean_size": 32.5}, "BEEF-vdW against rev-vdW-DF2": {"on_each_member's_sign": {"agree": 11, "disagree": 0}, "on_each_pair's_order": {"agree": 43, "disagree": 0, "too_close_to_tell": 12}, "mean_difference": 0.805, "mean_absolute_difference_as_percent_of_the_mean_size": 32.1, "mean_absolute_difference_in_changes_between_members_as_percent_of_their_mean_size": 24.3}}}, {"quantity": "the change of work function, in eV", "methods_and_checks": ["Plane-wave PAW DFT in VASP 6.6.1, at 0 K with no vibrations. rev-vdW-DF2 relaxed the structures, and r²SCAN+rVV10, optB88-vdW and BEEF-vdW are single points on those. These calculations missed our marks against measured monolayers, as their changes of work function are off by 69 to 87%, mostly too negative, and their energies are unchecked. A second, harder search of 55 random layers found a packing over 0.1 eV lower for 3 of them, by up to 0.3 eV (16%). It moved their changes of work function, which depend strongly on the packing, by about 0.14 eV (12%) on average, and by up to 1.6 eV."], "members": [{"member": "R = ethyl", "note": "Protons moved as it relaxed. In each cell the molecules have given 1 to the face, where by the equation they give 2. The values are of the relaxed structure.", "rev-vdW-DF2": -1.58, "r²SCAN+rVV10": -1.57, "optB88-vdW": -1.58, "BEEF-vdW": -1.53}, {"member": "R = butyl", "note": "Protons moved as it relaxed. In each cell the molecules have given 1 to the face, where by the equation they give 2. The values are of the relaxed structure.", "rev-vdW-DF2": -1.51, "r²SCAN+rVV10": -1.49, "optB88-vdW": -1.51, "BEEF-vdW": -1.46}, {"member": "R = benzyl", "note": "Protons moved as it relaxed. In each cell the molecules have given 1 to the face, where by the equation they give 2. The values are of the relaxed structure.", "rev-vdW-DF2": -1.24, "r²SCAN+rVV10": -1.2, "optB88-vdW": -1.24, "BEEF-vdW": -1.2}, {"member": "R = octyl", "note": "Protons moved as it relaxed. In each cell the molecules have given 1 to the face, where by the equation they give 2. The values are of the relaxed structure.", "rev-vdW-DF2": -1.45, "r²SCAN+rVV10": -1.43, "optB88-vdW": -1.45, "BEEF-vdW": -1.4}, {"member": "R = 11-aminoundecyl", "note": "Protons moved as it relaxed. In each cell the molecules have given 1 to the face, where by the equation they give 2. The values are of the relaxed structure.", "rev-vdW-DF2": -1.82, "r²SCAN+rVV10": -1.82, "optB88-vdW": -1.82, "BEEF-vdW": -1.76}, {"member": "R = 11-hydroxyundecyl", "note": "Protons moved as it relaxed. In each cell the molecules have given 1 to the face, where by the equation they give 2. The values are of the relaxed structure.", "rev-vdW-DF2": -0.81, "r²SCAN+rVV10": -0.8, "optB88-vdW": -0.8, "BEEF-vdW": -0.75}, {"member": "R = undec-10-enyl", "note": "Protons moved as it relaxed. In each cell the molecules have given 1 to the face, where by the equation they give 2. The values are of the relaxed structure.", "rev-vdW-DF2": -1.16, "r²SCAN+rVV10": -1.13, "optB88-vdW": -1.17, "BEEF-vdW": -1.12}, {"member": "R = undecyl", "note": "Protons moved as it relaxed. In each cell the molecules have given 1 to the face, where by the equation they give 2. The values are of the relaxed structure.", "rev-vdW-DF2": -1.45, "r²SCAN+rVV10": -1.43, "optB88-vdW": -1.46, "BEEF-vdW": -1.4}, {"member": "R = biphenyl-4-yl", "note": "Not every molecule has a bond to the face, going by distances. Protons moved as it relaxed. In each cell the molecules have given 1 to the face, where by the equation they give 2. The values are of the relaxed structure.", "rev-vdW-DF2": -1.77, "r²SCAN+rVV10": -1.75, "optB88-vdW": -1.77, "BEEF-vdW": -1.72}, {"member": "R = dodecyl", "note": "Protons moved as it relaxed. In each cell the molecules have given 1 to the face, where by the equation they give 2. The values are of the relaxed structure.", "rev-vdW-DF2": -1.43, "r²SCAN+rVV10": -1.4, "optB88-vdW": -1.43, "BEEF-vdW": -1.38}, {"member": "R = octadecyl", "note": "Protons moved as it relaxed. In each cell the molecules have given 1 to the face, where by the equation they give 2. The values are of the relaxed structure.", "rev-vdW-DF2": -1.45, "r²SCAN+rVV10": -1.42, "optB88-vdW": -1.45, "BEEF-vdW": -1.4}], "agreement": {"margin": 0.3, "all methods": {"on_each_member's_sign": {"agree": 11, "disagree": 0}, "on_each_pair's_order": {"agree": 25, "disagree": 0, "too_close_to_tell": 30}}, "r²SCAN+rVV10 against rev-vdW-DF2": {"on_each_member's_sign": {"agree": 11, "disagree": 0}, "on_each_pair's_order": {"agree": 26, "disagree": 0, "too_close_to_tell": 29}, "mean_difference": 0.0209, "mean_absolute_difference_as_percent_of_the_mean_size": 1.5, "mean_absolute_difference_in_changes_between_members_as_percent_of_their_mean_size": 4.2}, "optB88-vdW against rev-vdW-DF2": {"on_each_member's_sign": {"agree": 11, "disagree": 0}, "on_each_pair's_order": {"agree": 26, "disagree": 0, "too_close_to_tell": 29}, "mean_difference": -0.000909, "mean_absolute_difference_as_percent_of_the_mean_size": 0.2, "mean_absolute_difference_in_changes_between_members_as_percent_of_their_mean_size": 1.6}, "BEEF-vdW against rev-vdW-DF2": {"on_each_member's_sign": {"agree": 11, "disagree": 0}, "on_each_pair's_order": {"agree": 25, "disagree": 0, "too_close_to_tell": 30}, "mean_difference": 0.05, "mean_absolute_difference_as_percent_of_the_mean_size": 3.5, "mean_absolute_difference_in_changes_between_members_as_percent_of_their_mean_size": 2.1}}}]}